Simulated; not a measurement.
{"formula": "Ti6VS12", "space_group": "C2/m", "property": "orbital make-up of the electronic states", "method": {"name": "r²SCAN, with Löwdin's projections of the states", "program": "our DFT code", "known_error": "In our tests on 61 crystals, our DFT code and VASP agreed within 0.05 eV on a centre and 1 point on a share nine times in ten, but another choice of orbitals often changes a share by 10 to 60% of itself, and typically moves a centre by 0.1 eV, or by 0.3 for an early metal's d and 0.7 for a metal's p."}, "notes": ["Our DFT code projects the states on free atoms' orbitals, made orthogonal by Löwdin's method, and our own script averages over energy, so counts and shares are approximate.", "A shell's centre is the mean energy of the middle 80% of its filled states, over all its element's atoms, and its marks are the means around their 10% and 90% points. Its count includes its share of the bonds, so a formally empty shell has one too.", "Energies are from the Fermi level, and states are counted down to −17 eV. A shell may have gaps between its marks, so its centre is a mean and needn't be a level. Weight in a distant band can pull a mark far out, and the centre too.", "Densities of states are of both spins, and are converged to about 5%, except beside narrow peaks and in dips. Those at the Fermi level are averaged over about 0.1 eV, so beside a steep edge they take in its tail.", "The rest of the states lies in shells that aren't named, such as most elements' outer s, or in no orbital, as between the atoms. Most metals' empty p shells aren't projected on, so their neighbours' counts and shares take in part of that weight.", "The remaining notes are on the crystal's structure and ground state.", "Without a U, r²SCAN can turn an insulating sulfide or selenide with moments into a metal, as r²SCAN did GaV₄S₈ in our tests, though most such metals had no gap in HSE06 either.", "r²SCAN can give a metal moments that are too large, or that the real one lacks, and can choose the wrong order."], "structure": {"cell": {"a": 13.096, "b": 10.286, "c": 5.918, "beta": 116.81}, "sites": [["Ti", "4i", 0.2596, 0, 0.269], ["Ti", "8j", 0.2488, 0.3317, 0.2492], ["V", "2a", 0, 0, 0], ["S", "4i", 0.1277, 0, 0.4581], ["S", "4i", 0.3692, 0, 0.0314], ["S", "8j", 0.1265, 0.3317, 0.46], ["S", "8j", 0.1282, 0.165, 0.9648]], "relaxed_in": "r²SCAN", "starting_structure": "a guess, made by putting other elements into another crystal's structure, and relaxing or resizing it with learned potentials"}, "values": {"filled_shells": {"Ti 3d": {"electrons_per_atom": 2.7, "centre_eV": -3.42, "lower_mark_eV": null, "upper_mark_eV": -0.7}, "V 3d": {"electrons_per_atom": 3.8, "centre_eV": -1.88, "lower_mark_eV": -5.5, "upper_mark_eV": -0.5}, "S 3p": {"electrons_per_atom": 4.6, "centre_eV": -3.58, "lower_mark_eV": -5.4, "upper_mark_eV": -1.8}}, "states_at_the_fermi_level_per_eV_per_atom": 0.29, "mean_states_per_eV_per_atom_in_ranges_from_the_fermi_level": {"−1.5 to 0 eV": 0.27, "−0.3 to 0 eV": 0.35, "0 to 0.3 eV": 0.24, "0 to 1.5 eV": 0.79}, "shares_at_the_fermi_level_percent": {"Ti 3d": 75, "S 3p": 16, "V 3d": 4, "the rest": 5}, "states_at_the_fermi_level_per_eV_per_atom_of_its_element": {"Ti 3d": 0.7, "V 3d": 0.24, "S 3p": 0.072}}, "ground_state": {"method": "r²SCAN", "program": "our DFT code", "energy_above_hull_meV_per_atom": 2, "magnetic_order": "antiferromagnetic"}, "notes_on_the_results": {"notes": ["Part of Ti 3d lies far down, among the s bands, which pull its lower mark down to −8.2 eV, so that isn't given as a value.", "Within 1.5 eV of the Fermi level the density of states, per eV and atom and averaged over about 0.1 eV, is highest (1.56) at +1.45 eV. Within 1.5 eV of the Fermi level it is lowest (0.079) at −0.85 eV."]}, "run_times": {"this_property": ["Our DFT code, r²SCAN single point with density of states (38 atoms, 5×5×5 k-mesh, 9×9×9 k-mesh for the density of states, spin-polarised): 5.1 min on 16 vCPUs (AMD EPYC)."]}}